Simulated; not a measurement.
{"formula": "Mo2Ga5", "space_group": "P4/mbm", "property": "Bader charges", "method": {"name": "r²SCAN, with Bader's analysis of the density", "program": "our DFT code", "known_error": "In our tests on over 100 crystals, our DFT code's and VASP's mean charges of an element differed by 0.01 e in the median, and by about 0.3 e at most, in perchlorates, where our DFT code's match a calculation with all the electrons."}, "notes": ["A Bader charge is not an oxidation state: in a salt it's usually smaller, and in an alloy it also counts how the atoms share the space.", "Our own script averages the atoms' charges, and gives any maximum of the density on a bond between two like atoms of a non-metal or metalloid to those atoms.", "Electrons between the atoms, as in an electride, count as an atom's unless the density has a maximum there."], "structure": {"cell": {"a": 9.044, "c": 2.713}, "sites": [["Mo", "4g", 0.1796, 0.6796, 0], ["Ga", "2c", 0, 0.5, 0.5], ["Ga", "8j", 0.0579, 0.1992, 0.5]], "relaxed_in": "r²SCAN", "starting_structure": "a guess, made by putting other elements into another crystal's structure, and relaxing or resizing it with learned potentials"}, "values": {"mean_charges_e": {"Mo": 0.18, "Ga": -0.07}, "mean_basin_volumes_Å3": {"Mo": 16.0, "Ga": 15.8}}, "ground_state": {"method": "r²SCAN", "program": "our DFT code", "energy_above_hull_meV_per_atom": 57, "magnetic_order": "none"}, "run_times": {"this_property": ["Our DFT code, r²SCAN single point with Bader charges (14 atoms, 384 k-points): 63 s on 4 vCPUs (Intel Xeon)."]}}